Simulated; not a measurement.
{"formula": "CrPSe3", "space_group": "Pnma", "property": "Bader charges", "method": {"name": "r²SCAN+rVV10, with Bader's analysis of the density", "program": "our DFT code", "known_error": "In our tests on over 100 crystals, our DFT code's and VASP's mean charges of an element differed by 0.01 e in the median, and by about 0.3 e at most, in perchlorates, where our DFT code's match a calculation with all the electrons."}, "notes": ["Sites are numbered by element in the order of the structure's list, and are given only where an element's atoms differ by 0.05 e or more.", "A Bader charge is not an oxidation state: in a salt it's usually smaller, and in an alloy it also counts how the atoms share the space.", "Our own script averages the atoms' charges, and gives any maximum of the density on a bond between two like atoms of a non-metal or metalloid to those atoms.", "The remaining notes are on the crystal's structure and ground state.", "r²SCAN+rVV10 can choose the wrong magnetic order, or give one to a crystal that really has none."], "caution": "The crystal's structure or ground state is in some doubt; see the notes after the results.", "values": {"mean_charges_e": {"Cr": 1.24, "P": 0.4, "Se": -0.55}, "charges_of_unlike_sites_e": {"Se1": -0.8, "Se2": -0.55, "Se3": -0.29}, "mean_basin_volumes_Å3": {"Cr": 10.5, "P": 20.1, "Se": 27.0}}, "structure": {"cell": {"a": 9.393, "b": 3.582, "c": 13.28}, "sites": [["Cr", "4c", 0.1508, 0.25, 0.0432], ["P", "4c", 0.0636, 0.25, 0.6407], ["Se", "4c", 0.0039, 0.25, 0.8879], ["Se", "4c", 0.1696, 0.25, 0.4839], ["Se", "4c", 0.2941, 0.25, 0.2067]], "relaxed_in": "r²SCAN+rVV10", "starting_structure": "a guess, made by putting other elements into another crystal's structure, and relaxing or resizing it with learned potentials"}, "ground_state": {"method": "r²SCAN+rVV10", "program": "our DFT code", "energy_above_hull_meV_per_atom": 58, "magnetic_order": "ferromagnetic"}, "notes_on_the_results": {"notes": ["The remaining notes are on the crystal's structure and ground state.", "Calculated moments can open a gap as narrow as this crystal's in one that is really a metal, as r²SCAN's do in TaSe₂, though a real gap may also be wider."]}, "run_times": {"this_property": ["Our DFT code, r²SCAN+rVV10 single point with Bader charges (20 atoms, 128 k-points, spin-polarised): 1.8 min on 16 vCPUs (Intel Xeon)."]}}